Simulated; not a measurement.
{"series": "added HF (1 for each (1×1) cell), on bare (0001) faces of the class: oxide", "what_changes": "the material, and with it the slab's cell and thickness", "about": "These values are gathered from the members' own records, and the series may have further members that aren't given here. A pair of members is compared in the methods that have both. The methods disagree on it if two put it in opposite orders, each by more than any stated margin, and it's otherwise too close to tell if one is within that margin. Signs are counted likewise. A percentage is null where the mean size is within the margin. Agreement between methods doesn't show that they're right.", "quantities": [{"quantity": "the mean energy of HF(g) → HF(surface, split or whole), in eV", "methods_and_checks": ["r²SCAN+rVV10, on the lowest structures that a search on learned potentials and DFT's relaxations found. A mean or a change counts from the starting surface. RPBE, rev-vdW-DF2 and HSE06 are single points on the r²SCAN+rVV10 structures and lattice, and of those only rev-vdW-DF2 has dispersion. The cell keeps the untreated lattice, so a modified layer can be strained. Energies have no zero-point, thermal or spin–orbit terms, and none is a barrier. These values haven't been checked against measurements."], "members": [{"member": "bare hexagonal La₂O₃(0001), at 7.5 per nm²", "note": "Back bonds broken in the cell: 42. Added atoms that lie beneath a neighbour, other than H on N, O or a halogen: 9. Atoms other than H, N, O, S and halogens that lie over 1.2 Å from the starting places that they best match: 9 La (up to 2.3 Å). With so many moved, another matching of the atoms could give far fewer broken and new bonds. Still whole: 0 of the 9 HF. New bonds among the surface's own atoms: 24 La–O.", "r²SCAN+rVV10": -2.65, "RPBE": -2.03, "rev-vdW-DF2": -2.39, "HSE06": -2.49}, {"member": "bare α-Al₂O₃(0001), at 5.1 per nm²", "note": "Back bonds broken in the cell: 9. Added atoms that lie beneath a neighbour, other than H on N, O or a halogen: 0. Atoms other than H, N, O, S and halogens that lie over 1.2 Å from the starting places that they best match: 2 Al (up to 5.6 Å). Still whole: 0 of the 7 HF. New bonds among the surface's own atoms: 9 Al–O.", "r²SCAN+rVV10": -2.6, "RPBE": -2.09, "rev-vdW-DF2": -2.39, "HSE06": -2.34}], "agreement": {"margin": 0.03, "all methods": {"on_each_member's_sign": {"agree": 2, "disagree": 0}, "on_each_pair's_order": {"agree": 0, "disagree": 1}}, "RPBE against r²SCAN+rVV10": {"on_each_member's_sign": {"agree": 2, "disagree": 0}, "on_each_pair's_order": {"agree": 0, "disagree": 1}, "mean_difference": 0.565, "mean_absolute_difference_as_percent_of_the_mean_size": 21.5, "mean_absolute_difference_in_changes_between_members_as_percent_of_their_mean_size": 220.0}, "rev-vdW-DF2 against r²SCAN+rVV10": {"on_each_member's_sign": {"agree": 2, "disagree": 0}, "on_each_pair's_order": {"agree": 0, "disagree": 0, "too_close_to_tell": 1}, "mean_difference": 0.235, "mean_absolute_difference_as_percent_of_the_mean_size": 9.0, "mean_absolute_difference_in_changes_between_members_as_percent_of_their_mean_size": 100.0}, "HSE06 against r²SCAN+rVV10": {"on_each_member's_sign": {"agree": 2, "disagree": 0}, "on_each_pair's_order": {"agree": 1, "disagree": 0}, "mean_difference": 0.21, "mean_absolute_difference_as_percent_of_the_mean_size": 8.0, "mean_absolute_difference_in_changes_between_members_as_percent_of_their_mean_size": 200.0}}}, {"quantity": "the rise of the vacuum level over the slab's inside, in eV", "methods_and_checks": ["r²SCAN+rVV10, on the lowest structures that a search on learned potentials and DFT's relaxations found. A mean or a change counts from the starting surface. RPBE, rev-vdW-DF2 and HSE06 are single points on the r²SCAN+rVV10 structures and lattice, and of those only rev-vdW-DF2 has dispersion. The cell keeps the untreated lattice, so a modified layer can be strained. Energies have no zero-point, thermal or spin–orbit terms, and none is a barrier. These values haven't been checked against measurements. A rebuilt layer's shift of levels depends on the structure that its search ended in, which all the methods share. In 76 such layers a second search moved it by a mean 22% (0.24 eV) in r²SCAN+rVV10, and by up to 2 eV, with a change of sign. It moved 78 plain overlayers' shifts by a mean 4%, and seven of those by 0.05 to 0.5 eV."], "members": [{"member": "bare hexagonal La₂O₃(0001), at 7.5 per nm²", "r²SCAN+rVV10": -2.14, "RPBE": -1.94, "rev-vdW-DF2": -2.11, "HSE06": -2.2}, {"member": "bare α-Al₂O₃(0001), at 5.1 per nm²", "r²SCAN+rVV10": 0.48, "RPBE": 0.5, "rev-vdW-DF2": 0.42, "HSE06": 0.55}], "agreement": {"margin": 0.03, "all methods": {"on_each_member's_sign": {"agree": 2, "disagree": 0}, "on_each_pair's_order": {"agree": 1, "disagree": 0}}, "RPBE against r²SCAN+rVV10": {"on_each_member's_sign": {"agree": 2, "disagree": 0}, "on_each_pair's_order": {"agree": 1, "disagree": 0}, "mean_difference": 0.11, "mean_absolute_difference_as_percent_of_the_mean_size": 8.4, "mean_absolute_difference_in_changes_between_members_as_percent_of_their_mean_size": 6.9}, "rev-vdW-DF2 against r²SCAN+rVV10": {"on_each_member's_sign": {"agree": 2, "disagree": 0}, "on_each_pair's_order": {"agree": 1, "disagree": 0}, "mean_difference": -0.015, "mean_absolute_difference_as_percent_of_the_mean_size": 3.4, "mean_absolute_difference_in_changes_between_members_as_percent_of_their_mean_size": 3.4}, "HSE06 against r²SCAN+rVV10": {"on_each_member's_sign": {"agree": 2, "disagree": 0}, "on_each_pair's_order": {"agree": 1, "disagree": 0}, "mean_difference": 0.005, "mean_absolute_difference_as_percent_of_the_mean_size": 5.0, "mean_absolute_difference_in_changes_between_members_as_percent_of_their_mean_size": 5.0}}}]}